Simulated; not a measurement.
{"formula": "Rb3CmP2S8", "space_group": "P2_1", "property": "magnetic ground state among collinear orders", "method": {"name": "r²SCAN+rVV10", "program": "dft", "known_error": "On compounds of Ce, Yb and the actinides in our tests, it told rightly whether a magnet has a net moment or is an antiferromagnet in 29 of 41, and gave moments to 30 of 43 that have no magnetic order."}, "notes": ["The moments are spins alone, and a site's is that within a sphere whose radius is about 0.4 of its atom's shortest bond.", "The values with spin–orbit coupling rest on a further run, with no atom moved and the spins started along c. All the others leave it out.", "Nearly all the compounds of Cm from which the hull is built are copies of like elements' compounds, so a missing competing phase is likelier than usual.", "The gap in r²SCAN+rVV10 is typically 20 to 30% too narrow, by our tests."], "caution": "Some of these results are doubtful; see the notes after them.", "structure": {"cell": {"a": 9.59, "b": 6.756, "c": 11.415, "beta": 89.33}, "sites": [["Rb", "2a", 0.099, 0, 0.347], ["Rb", "2a", 0.1343, 0.498, 0.0894], ["Rb", "2a", 0.344, 0.5009, 0.5655], ["Cm", "2a", 0.3891, 0.9809, 0.85], ["P", "2a", 0.1315, 1.0029, 0.6841], ["P", "2a", 0.406, 0.0197, 0.1604], ["S", "2a", 0.0563, 0.5082, 0.3918], ["S", "2a", 0.1515, 0.7535, 0.7875], ["S", "2a", 0.1599, 0.2429, 0.7925], ["S", "2a", 0.229, 1.0009, 0.0629], ["S", "2a", 0.3048, 0.999, 0.5785], ["S", "2a", 0.3981, 0.2595, 0.2689], ["S", "2a", 0.4326, 0.5738, 0.9555], ["S", "2a", 0.4283, 0.7699, 0.258]], "relaxed_in": "r²SCAN+rVV10", "starting_structure": "a guess, made by putting other elements into another crystal's structure, with its cell estimated from like compounds, by learned potentials and a fit to DFT's volumes"}, "values": {"magnetic_order": "ferromagnetic", "kind_of_order_is_decided_in_this_method": false, "net_moment_μB_per_formula_unit": 7.0, "magnetisation_T": 0.22, "site_moments_μB": {"Cm": 6.74}, "with_spin_orbit": {"sizes_of_spin_moments_μB": {"Cm": 6.57}, "net_spin_moment_μB_per_formula_unit": 6.84}, "without_it_on_the_same_k_points": {"sizes_of_spin_moments_μB": {"Cm": 6.74}, "net_spin_moment_μB_per_formula_unit": 7.0}, "list_of_orders": [{"order": "spins opposed in half of the Cm–Cm pairs at 5.28 Å, half at 8.85 Å and half at 8.91 Å", "energy_meV_per_magnetic_atom": -0.2}, {"order": "spins opposed in all of the Cm–Cm pairs at 5.28 Å, all at 8.85 Å and all at 8.91 Å", "energy_meV_per_magnetic_atom": -0.1}, {"order": "spins opposed in all of the Cm–Cm pairs at 5.28 Å, all at 8.85 Å and none at 8.91 Å", "energy_meV_per_magnetic_atom": -0.1}, {"order": "spins opposed in none of the Cm–Cm pairs at 5.28 Å, all at 8.85 Å and all at 8.91 Å", "energy_meV_per_magnetic_atom": 0.0}, {"order": "parallel spins", "energy_meV_per_magnetic_atom": 0}]}, "ground_state": {"method": "r²SCAN+rVV10", "program": "dft", "energy_above_hull_meV_per_atom": 0}, "notes_on_the_results": {"notes": ["By their coarse meshes of k-points, the list's energies can be several meV off.", "The lowest orders that were compared lie within 1 meV per magnetic atom of each other, so in this method the crystal would order only below about 10 K, if at all, unless other pairs of spins couple more strongly.", "The magnetic order is undecided, since the lowest states are too close to rank with confidence. One of them has opposed spins and no net moment, and the values are for another.", "No state is clearly lower than this one, of those found from nine collinear starts. The list's distances and energies, per Cm, are from rougher runs with fewer k-points, on the structure relaxed from parallel spins. With the two compared states relaxed and with the full k-points, the lowest of them lies 0.1 meV per Cm below this state, which is too little to count. The gap depends on the order: in r²SCAN+rVV10 and on the same k-points, another state, with opposed spins and no net moment, has a gap that is 0.13 eV wider. The list leaves out further states, from 0.0 up."]}}